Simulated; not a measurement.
{"material": "R-3c IrF₃(0001) on P3₁21 GaAsO₄(0001)", "family": "junctions of semiconductors and insulators", "design": {"substrate": "GaAsO4", "film": "IrF3", "fit": 1}, "method": "One abrupt interface between two stoichiometric slabs in vacuum, at 0 K, with the film strained to the substrate. Indices are on the axes of each space group's standard setting. Each crystal was relaxed beforehand in r²SCAN+rVV10 in VASP. The learned potential PET-MAD ranked its faces and endings, and with D3 chose the arrangement, and but for magnetic metals and some other magnets set the film's thinning and inner displacements and each slab's far face, which DFT holds as they are. r²SCAN+rVV10 in our DFT code (PAW, 480 eV, dipole correction) relaxed up to 6 Å on each side of the interface, and the same atoms of each slab alone, for up to three pairs of endings. The values are those of the pair with the highest work of separation less the cost of its two cuts, which is the potential's less what the bare slabs gain in DFT. That pair's bare film is then compared, by its shape, with a table, made once beforehand, of the substrates that this library's calculations relaxed for the same cut of its face. Here the most like of them lies clearly above the lowest in a cell that tiles this one, of those with no more paired anions. So the film is also started from that lowest slab, strained to fit, and relaxed and run in the same way as the search's. It ends 0.27 J/m² lower, so the work of separation, the film's bare levels and the dipole are that film's. The field that carries the film's band edges to the interface in the joined cell is still fitted with the search's own film. Band edges are those of the unstrained bulk crystals in HSE06, plus any spin–orbit shift, lined up by the atoms' potentials in each slab's middle, and followed to the interface along any field there. The spin–orbit shifts of GaAsO₄ and IrF₃ are from r²SCAN in VASP.", "check_against_measurements": {"summary": "The valence offsets were compared with published measurements on 103 pairs, whatever face was measured, and the conduction offsets on 40, many of them derived from measured gaps. They were 0.91 and 0.93 eV off (root mean square). Half of the valence offsets were within 0.38 eV, but 19 missed by over 1 eV, and the worst by 3.9 eV. Sorted afterwards, those with a face that is said to be made neutral by a partly filled plane, or with a warning of a field, did no better than predicting no change, and those with a gap of over 6 eV were about 1.2 eV off. The work and the dipole are unchecked. About a fifth of the library was added after this comparison: most of its magnets, ordered alloys and semimetals, every crystal of over 24 atoms, and those with Pr, Nd or a noble gas.", "properties": {"valence offset": {"bar": "missed, with a mean error in a change of 0.92 eV, against a bar of 0.35 and 1.76 for predicting no change", "least_change_taken_as_resolved": "0.95 eV"}, "conduction offset": {"bar": "missed, with a mean error in a change of 0.70 eV, against a bar of 0.35 and 1.42 for predicting no change", "least_change_taken_as_resolved": "0.95 eV"}}}, "known_limit": "Our DFT code often warns that a k-mesh, which is shifted off Γ, lacks the crystal's symmetry. For 107 bulk crystals with that warning, the HSE06 gaps were within 0.1 eV of VASP's. Its effect on the slabs is untested.", "warnings": ["Nothing tests how far the two crystals would react in time, or whether this interface could be grown. Other faces, endings or oxygen contents can give very different values."], "caution": "Some of these results are doubtful; see the notes after them.", "substrate": {"formula": "GaAsO4", "space_group": "P3_121", "lattice_lengths_A": [4.926, 4.926, 11.423], "face": "(0001)", "cells_in_the_ending": 4, "outer_planes_before_relaxing": "Ga₂, O₄ at 0.5 Å, O₄ at 1.5 Å, As₄ at 1.9 Å", "on_the_relaxed_bare_face": "each element's outermost atom lies at a depth of 0.0 Å for O, 0.6 Å for Ga and 1.2 Å for As", "hse06_gap_eV": 5.31, "r2scan_rvv10_gap_without_spin_orbit_coupling_eV": 4.0, "spin_orbit_coupling_included": true, "bare_ionisation_energy_eV": null, "bare_electron_affinity_eV": null}, "film": {"formula": "IrF3", "space_group": "R-3c", "lattice_lengths_A": [4.888, 4.888, 13.604], "face": "(0001)", "cells_in_the_ending": 2, "outer_planes_before_relaxing": "Ir, F₆ at 1.1 Å, Ir₂ at 2.3 Å", "on_the_relaxed_bare_face": "each element's outermost atom lies at a depth of 0.0 Å for F and 1.1 Å for Ir", "note": "The lattice lengths are the unstrained crystal's, and the bare levels the strained film's.", "hse06_gap_eV": 3.23, "r2scan_rvv10_gap_without_spin_orbit_coupling_eV": 1.74, "spin_orbit_coupling_included": true, "bare_ionisation_energy_eV": 8.02, "bare_electron_affinity_eV": 4.79}, "fit": "4 cells of IrF₃(0001) on 4 of GaAsO₄(0001), with [11-20] along [11-20], in 84.1 Å² and 248 atoms; the film is strained by +0.8% and +0.8% in the plane and −0.9% along its normal", "values": {"valence_offset_eV": 2.86, "conduction_offset_eV": 0.78, "work_of_separation_J_per_m2": 2.15, "shortest_distance_across_A": 1.88, "interface_dipole_eV": null, "alignment": "staggered (type II), with the lower conduction edge in GaAsO₄ and the higher valence edge in IrF₃"}, "standard_errors": {}, "definitions": {"valence_offset_eV": "The film's valence edge less the substrate's.", "conduction_offset_eV": "The film's conduction edge less the substrate's.", "work_of_separation_J_per_m2": "The energy to part the interface into two relaxed slabs, with the film still strained.", "shortest_distance_across_A": "The shortest distance between an atom of the substrate and one of the film.", "interface_dipole_eV": "How far joining raises the film's levels against the substrate's, from where a common vacuum level puts them."}, "search": ["the learned potential PET-MAD, with D3's dispersion, relaxed 120 placings of 2 pairs of endings, and has a work of separation of 2.30 J/m² for this one, against its own bare slabs", "GaAsO₄(0001) is made neutral by a partly filled outer plane, and ends, before relaxing and in 4 cells of its face, in Ga₂, O₄ at 0.5 Å, O₄ at 1.5 Å, As₄ at 1.9 Å", "IrF₃(0001) is made neutral by a partly filled outer plane, and ends, before relaxing and in 2 cells of its face, in Ir, F₆ at 1.1 Å, Ir₂ at 2.3 Å"], "other_endings": null, "bonding": "shortest distance across 1.88 Å (F–Ga, the film's atom first); contacts within 1.17 times their covalent radii and 0.7 Å of both atoms' shortest: F–Ga 7.1 per nm² at 1.88–1.93 Å, Ir–O 7.1 per nm² at 1.96–2.18 Å", "structure": {"cell_A": [[9.852, 0.0, 0.0], [-4.926, 8.532, 0.0], [0.0, 0.0, 50.4]], "symbols": "Ga Ga O O O O O O O O As As As As O O O O O O O O Ga Ga Ga Ga O O O O O O O O As As As As O O O O O O O O Ga Ga Ga Ga O O O O O O O O As As As As O O O O O O O O Ga Ga Ga Ga O O O O O O O O As As As As O O O O O O O O Ga Ga Ga Ga O O O O O O O O As As As As O O O O O O O O Ga Ga Ir F F F F F F Ir Ir F F F F F F Ir Ir F F F F F F Ir Ir F F F F F F Ir Ir F F F F F F Ir Ir F F F F F F Ir Ir F F F F F F Ir Ir F F F F F F Ir Ir F F F F F F Ir Ir F F F F F F Ir Ir F F F F F F Ir Ir F F F F F F Ir Ir F F F F F F Ir Ir F F F F F F Ir Ir F F F F F F Ir Ir F F F F F F Ir", "substrate_atoms": 120, "positions_from_the_learned_potential_A": [[-2.51, 5.53, 7.81], [4.88, 1.26, 7.76], [6.33, 0.18, 7.3], [5.84, 4.57, 7.39], [3.4, 0.29, 7.4], [-1.09, 4.41, 7.32], [0.31, 6.69, 8.83], [3.99, 2.81, 7.97], [-3.39, 7.11, 7.95], [7.69, 2.4, 8.82], [1.41, 7.93, 8.86], [4.76, 4.16, 8.65], [-2.62, 8.44, 8.63], [-1.06, 3.64, 8.88], [5.53, 0.83, 9.56], [3.65, 5.36, 9.03], [1.2, 1.1, 9.04], [-1.85, 5.08, 9.58], [2.88, 7.89, 9.69], [5.51, 3.79, 10.1], [-1.88, 8.07, 10.09], [0.43, 3.59, 9.68], [3.78, 6.48, 10.52], [6.36, 2.22, 10.55], [-1.05, 6.51, 10.55], [1.31, 2.19, 10.54], [7.97, 2.64, 11.31], [5.47, 6.77, 11.19], [3.01, 2.49, 11.18], [0.56, 6.9, 11.31], [2.95, 5.91, 12.07], [5.45, 1.76, 12.15], [-1.93, 6.03, 12.15], [0.49, 1.63, 12.09], [-1.09, 1.89, 12.57], [-3.55, 6.16, 12.57], [3.83, 1.89, 12.57], [1.37, 6.16, 12.57], [8.14, 0.37, 12.98], [5.68, 4.64, 12.98], [3.22, 0.37, 12.98], [0.75, 4.64, 12.98], [1.13, 7.15, 13.93], [3.6, 2.88, 13.93], [-3.79, 7.15, 13.93], [-1.33, 2.88, 13.93], [7.12, 0.0, 14.47], [4.66, 4.27, 14.47], [-2.73, 8.53, 14.47], [-0.26, 4.27, 14.47], [6.06, 1.39, 15.02], [3.6, 5.65, 15.02], [1.13, 1.39, 15.02], [-1.33, 5.65, 15.02], [3.22, 8.16, 15.96], [5.68, 3.89, 15.96], [-1.71, 8.16, 15.96], [0.75, 3.89, 15.96], [3.83, 6.64, 16.38], [6.3, 2.37, 16.38], [-1.09, 6.64, 16.38], [1.37, 2.37, 16.38], [7.92, 2.6, 16.79], [5.46, 6.87, 16.79], [3.0, 2.6, 16.79], [0.53, 6.87, 16.79], [3.1, 5.94, 17.73], [5.56, 1.68, 17.73], [-1.83, 5.94, 17.73], [0.63, 1.68, 17.73], [-1.1, 1.9, 18.28], [6.29, 6.17, 18.28], [3.83, 1.9, 18.28], [1.36, 6.17, 18.28], [8.08, 0.29, 18.83], [5.62, 4.55, 18.83], [3.16, 0.29, 18.83], [0.7, 4.55, 18.83], [1.18, 7.24, 19.77], [3.64, 2.97, 19.77], [-3.75, 7.24, 19.77], [-1.29, 2.97, 19.77], [7.11, 0.0, 20.19], [4.65, 4.27, 20.19], [2.18, 0.0, 20.19], [-0.28, 4.27, 20.19], [6.09, 1.25, 20.7], [3.62, 5.51, 20.7], [1.16, 1.25, 20.68], [-1.3, 5.52, 20.68], [3.16, 8.23, 21.54], [5.62, 3.97, 21.54], [-1.74, 8.23, 21.52], [0.73, 3.97, 21.52], [3.97, 6.69, 22.06], [6.43, 2.43, 22.06], [-0.94, 6.69, 22.04], [1.52, 2.42, 22.04], [8.22, 2.59, 22.32], [5.76, 6.86, 22.32], [3.33, 2.43, 22.33], [0.87, 6.7, 22.33], [3.18, 6.5, 23.87], [5.64, 2.23, 23.87], [-1.76, 6.44, 23.76], [0.7, 2.18, 23.76], [-1.0, 2.44, 23.88], [-3.46, 6.71, 23.88], [3.89, 2.45, 23.92], [1.43, 6.72, 23.92], [8.21, 1.01, 24.52], [5.75, 5.28, 24.52], [3.25, 1.1, 24.66], [0.79, 5.37, 24.66], [0.83, 8.19, 24.46], [3.3, 3.93, 24.46], [-3.96, 8.09, 24.66], [-1.5, 3.83, 24.66], [1.68, 0.97, 25.63], [-0.79, 5.24, 25.63], [4.67, 3.09, 42.86], [-3.98, 8.15, 42.52], [4.0, 6.48, 42.74], [5.83, 4.76, 43.1], [3.01, 4.12, 43.01], [-1.66, 7.07, 42.69], [1.08, 5.71, 42.69], [6.73, 3.83, 41.57], [1.63, 4.11, 41.59], [5.04, 4.01, 40.27], [-2.49, 5.38, 40.46], [5.09, 6.89, 40.24], [-2.39, 8.29, 40.31], [2.53, 5.51, 40.39], [2.42, 2.61, 40.47], [4.14, 5.46, 39.2], [-0.83, 5.46, 39.25], [0.85, 2.65, 38.08], [5.78, 5.43, 38.09], [-4.13, 8.3, 38.08], [3.31, 6.92, 38.08], [0.85, 5.43, 38.09], [3.25, 4.04, 38.08], [-3.27, 6.88, 36.96], [4.12, 2.62, 36.96], [4.92, 6.85, 35.84], [-2.47, 8.35, 35.84], [-2.41, 5.46, 35.84], [2.45, 2.58, 35.84], [4.92, 4.08, 35.84], [2.51, 5.46, 35.84], [6.58, 4.04, 34.72], [1.65, 4.04, 34.72], [0.85, 5.5, 33.59], [-4.07, 8.27, 33.59], [-1.67, 6.88, 33.59], [5.78, 5.5, 33.59], [3.31, 4.01, 33.59], [3.25, 6.88, 33.59], [-0.81, 5.46, 32.47], [4.12, 5.46, 32.47], [-2.47, 5.44, 31.33], [2.47, 2.63, 31.32], [0.03, 4.04, 31.32], [2.46, 5.44, 31.33], [4.91, 6.91, 31.32], [4.96, 4.05, 31.31], [-3.28, 6.88, 30.18], [4.12, 2.61, 30.18], [3.32, 4.03, 29.01], [-1.62, 6.81, 29.06], [0.85, 5.44, 29.04], [-4.1, 8.3, 29.02], [3.31, 6.88, 29.03], [5.74, 5.47, 29.02], [1.64, 3.98, 27.91], [6.56, 4.04, 27.86], [-2.52, 8.25, 26.86], [2.42, 5.44, 26.76], [2.26, 2.52, 26.65], [4.86, 4.04, 26.78], [-2.37, 5.42, 26.66], [4.85, 6.82, 26.74], [4.05, 5.38, 25.52], [2.21, 7.36, 42.86], [-1.51, 3.89, 42.52], [6.46, 2.21, 42.74], [8.29, 0.5, 43.1], [0.55, 8.38, 43.01], [0.81, 2.81, 42.69], [3.54, 1.44, 42.69], [4.27, 8.1, 41.57], [-0.84, 8.37, 41.59], [2.58, 8.27, 40.27], [-0.03, 1.12, 40.46], [7.55, 2.63, 40.24], [0.08, 4.03, 40.31], [4.99, 1.25, 40.39], [-0.05, 6.88, 40.47], [6.6, 1.19, 39.2], [1.64, 1.2, 39.25], [-1.61, 6.92, 38.08], [8.24, 1.16, 38.09], [-1.67, 4.04, 38.08], [5.78, 2.65, 38.08], [3.31, 1.16, 38.09], [0.79, 8.3, 38.08], [-0.81, 2.62, 36.96], [1.65, 6.88, 36.96], [7.38, 2.58, 35.84], [-0.01, 4.08, 35.84], [0.05, 1.2, 35.84], [-0.01, 6.85, 35.84], [2.46, 8.35, 35.84], [4.98, 1.2, 35.84], [4.12, 8.31, 34.72], [-0.81, 8.31, 34.72], [3.31, 1.23, 33.59], [-1.61, 4.01, 33.59], [0.79, 2.62, 33.59], [8.24, 1.23, 33.59], [0.85, 8.27, 33.59], [5.72, 2.62, 33.59], [1.65, 1.2, 32.47], [6.58, 1.2, 32.47], [-0.01, 1.18, 31.33], [0.01, 6.9, 31.32], [-2.44, 8.3, 31.32], [4.93, 1.17, 31.33], [7.37, 2.64, 31.32], [2.5, 8.32, 31.32], [-0.82, 2.61, 30.17], [1.66, 6.88, 30.17], [0.85, 8.29, 29.01], [0.84, 2.55, 29.06], [3.31, 1.17, 29.04], [-1.64, 4.04, 29.02], [5.77, 2.61, 29.03], [8.2, 1.21, 29.01], [-0.83, 8.25, 27.91], [4.1, 8.3, 27.86], [-0.06, 3.99, 26.86], [4.88, 1.17, 26.76], [-0.2, 6.78, 26.65], [2.4, 8.31, 26.78], [0.09, 1.15, 26.66], [7.31, 2.56, 26.74], [6.51, 1.12, 25.52]], "relaxed_positions_A": [[-2.51, 5.53, 7.81], [4.88, 1.26, 7.76], [6.33, 0.18, 7.3], [5.84, 4.57, 7.39], [3.4, 0.29, 7.4], [-1.09, 4.41, 7.32], [0.31, 6.69, 8.83], [3.99, 2.81, 7.97], [-3.39, 7.11, 7.95], [7.69, 2.4, 8.82], [1.41, 7.93, 8.86], [4.76, 4.16, 8.65], [-2.62, 8.44, 8.63], [-1.06, 3.64, 8.88], [5.53, 0.83, 9.56], [3.65, 5.36, 9.03], [1.2, 1.1, 9.04], [-1.85, 5.08, 9.58], [2.88, 7.89, 9.69], [5.51, 3.79, 10.1], [-1.88, 8.07, 10.09], [0.43, 3.59, 9.68], [3.78, 6.48, 10.52], [6.36, 2.22, 10.55], [-1.05, 6.51, 10.55], [1.31, 2.19, 10.54], [7.97, 2.64, 11.31], [5.47, 6.77, 11.19], [3.01, 2.49, 11.18], [0.56, 6.9, 11.31], [2.95, 5.91, 12.07], [5.45, 1.76, 12.15], [-1.93, 6.03, 12.15], [0.49, 1.63, 12.09], [-1.09, 1.89, 12.57], [-3.55, 6.16, 12.57], [3.83, 1.89, 12.57], [1.37, 6.16, 12.57], [8.14, 0.37, 12.98], [5.68, 4.64, 12.98], [3.22, 0.37, 12.98], [0.75, 4.64, 12.98], [1.13, 7.15, 13.93], [3.6, 2.88, 13.93], [-3.79, 7.15, 13.93], [-1.33, 2.88, 13.93], [7.12, 0.0, 14.47], [4.66, 4.27, 14.47], [-2.73, 8.53, 14.47], [-0.26, 4.27, 14.47], [6.06, 1.39, 15.02], [3.6, 5.65, 15.02], [1.13, 1.39, 15.02], [-1.33, 5.65, 15.02], [3.22, 8.16, 15.96], [5.68, 3.89, 15.96], [-1.71, 8.16, 15.96], [0.75, 3.89, 15.96], [3.83, 6.64, 16.38], [6.3, 2.37, 16.38], [-1.09, 6.64, 16.38], [1.37, 2.37, 16.38], [7.92, 2.6, 16.79], [5.46, 6.87, 16.79], [3.0, 2.6, 16.79], [0.53, 6.87, 16.79], [3.1, 5.94, 17.73], [5.56, 1.68, 17.73], [-1.83, 5.94, 17.73], [0.63, 1.68, 17.73], [-1.1, 1.9, 18.28], [6.29, 6.17, 18.28], [3.83, 1.9, 18.28], [1.36, 6.17, 18.28], [8.08, 0.29, 18.83], [5.62, 4.55, 18.83], [3.16, 0.29, 18.83], [0.7, 4.55, 18.83], [1.18, 7.24, 19.77], [3.64, 2.97, 19.77], [-3.75, 7.24, 19.77], [-1.29, 2.97, 19.77], [7.11, 0.0, 20.19], [4.65, 4.27, 20.19], [2.18, 0.0, 20.19], [-0.28, 4.27, 20.19], [6.09, 1.25, 20.7], [3.63, 5.52, 20.7], [1.17, 1.25, 20.66], [-1.3, 5.52, 20.67], [3.17, 8.23, 21.52], [5.63, 3.97, 21.52], [-1.71, 8.24, 21.49], [0.75, 3.97, 21.49], [3.95, 6.69, 22.08], [6.41, 2.42, 22.08], [-0.95, 6.68, 22.05], [1.51, 2.42, 22.05], [8.2, 2.62, 22.33], [5.74, 6.89, 22.33], [3.32, 2.43, 22.33], [0.86, 6.7, 22.33], [3.16, 6.49, 23.86], [5.62, 2.23, 23.86], [-1.78, 6.45, 23.73], [0.68, 2.18, 23.73], [-1.01, 2.45, 23.89], [-3.47, 6.71, 23.89], [3.88, 2.45, 23.93], [1.41, 6.72, 23.93], [8.2, 1.01, 24.49], [5.74, 5.27, 24.48], [3.25, 1.09, 24.66], [0.79, 5.36, 24.66], [0.82, 8.18, 24.47], [3.28, 3.92, 24.47], [-3.95, 8.1, 24.66], [-1.49, 3.84, 24.66], [1.71, 0.93, 25.69], [-0.75, 5.2, 25.69], [4.68, 3.07, 42.79], [-3.97, 8.14, 42.45], [4.01, 6.46, 42.67], [5.84, 4.75, 43.03], [3.02, 4.1, 42.94], [-1.65, 7.06, 42.62], [1.09, 5.69, 42.62], [6.74, 3.82, 41.5], [1.64, 4.09, 41.52], [5.05, 3.99, 40.2], [-2.48, 5.37, 40.39], [5.1, 6.88, 40.17], [-2.38, 8.28, 40.25], [2.54, 5.5, 40.33], [2.43, 2.59, 40.4], [4.15, 5.44, 39.14], [-0.82, 5.45, 39.18], [0.86, 2.64, 38.02], [5.79, 5.41, 38.02], [-4.12, 8.29, 38.02], [3.32, 6.91, 38.02], [0.86, 5.41, 38.02], [3.27, 4.02, 38.02], [-3.26, 6.87, 36.89], [4.13, 2.6, 36.89], [4.93, 6.83, 35.77], [-2.46, 8.33, 35.78], [-2.4, 5.45, 35.77], [2.46, 2.57, 35.77], [4.93, 4.06, 35.78], [2.53, 5.45, 35.77], [6.59, 4.03, 34.65], [1.66, 4.03, 34.65], [0.86, 5.48, 33.52], [-4.06, 8.26, 33.52], [-1.66, 6.87, 33.52], [5.79, 5.48, 33.52], [3.33, 3.99, 33.52], [3.27, 6.87, 33.52], [-0.8, 5.45, 32.4], [4.13, 5.45, 32.4], [-2.46, 5.42, 31.28], [2.48, 2.63, 31.27], [0.05, 4.01, 31.28], [2.47, 5.41, 31.27], [4.91, 6.91, 31.27], [4.99, 4.04, 31.26], [-3.27, 6.86, 30.14], [4.14, 2.6, 30.14], [3.34, 4.04, 29.0], [-1.6, 6.78, 29.04], [0.85, 5.42, 29.02], [-4.09, 8.3, 28.99], [3.32, 6.86, 29.0], [5.74, 5.45, 28.99], [1.66, 3.96, 27.91], [6.57, 4.03, 27.85], [-2.5, 8.19, 26.86], [2.42, 5.43, 26.78], [2.3, 2.47, 26.68], [4.87, 4.05, 26.77], [-2.36, 5.41, 26.65], [4.87, 6.82, 26.74], [4.04, 5.39, 25.52], [2.22, 7.34, 42.79], [-1.5, 3.87, 42.45], [6.47, 2.2, 42.67], [8.3, 0.48, 43.03], [0.56, 8.37, 42.94], [0.82, 2.79, 42.62], [3.55, 1.42, 42.62], [4.28, 8.08, 41.5], [-0.83, 8.36, 41.52], [2.59, 8.26, 40.2], [-0.02, 1.1, 40.39], [7.57, 2.61, 40.17], [0.09, 4.01, 40.25], [5.0, 1.23, 40.33], [-0.04, 6.86, 40.4], [6.62, 1.18, 39.14], [1.65, 1.18, 39.18], [-1.6, 6.91, 38.02], [8.25, 1.15, 38.02], [-1.66, 4.02, 38.02], [5.79, 2.64, 38.02], [3.33, 1.15, 38.02], [0.8, 8.29, 38.02], [-0.8, 2.6, 36.89], [1.66, 6.87, 36.89], [7.39, 2.57, 35.77], [0.0, 4.06, 35.78], [0.06, 1.18, 35.77], [0.0, 6.83, 35.77], [2.47, 8.33, 35.78], [4.99, 1.18, 35.77], [4.13, 8.29, 34.65], [-0.8, 8.29, 34.65], [3.32, 1.22, 33.52], [-1.6, 3.99, 33.52], [0.8, 2.6, 33.52], [8.25, 1.22, 33.52], [0.86, 8.26, 33.52], [5.73, 2.6, 33.52], [1.66, 1.18, 32.4], [6.59, 1.18, 32.4], [0.0, 1.15, 31.28], [0.02, 6.89, 31.27], [-2.41, 8.28, 31.27], [4.93, 1.14, 31.27], [7.37, 2.64, 31.26], [2.52, 8.3, 31.26], [-0.81, 2.59, 30.14], [1.68, 6.86, 30.14], [0.88, 8.3, 29.0], [0.86, 2.51, 29.04], [3.31, 1.15, 29.02], [-1.63, 4.03, 28.99], [5.79, 2.6, 29.0], [8.2, 1.19, 28.99], [-0.8, 8.23, 27.91], [4.11, 8.3, 27.85], [-0.03, 3.93, 26.86], [4.88, 1.17, 26.78], [-0.17, 6.74, 26.69], [2.41, 8.32, 26.77], [0.1, 1.15, 26.65], [7.34, 2.55, 26.74], [6.51, 1.12, 25.52]], "largest_force_eV_per_A": 0.077}, "notes_on_the_results": {"warnings": ["GaAsO₄'s bare levels, and so the dipole, are those of its partly filled plane, and may be far from a real surface's. So may the line-up, where the crystals hardly bond.", "Alone, the slab of IrF₃ has states deep in its gap, as a face that isn't fully reconstructed does. Its bare levels, the dipole and the work may therefore be far from a real surface's, and so may the line-up where the crystals hardly bond.", "The joined cell has rearranged, moving an atom of O in GaAsO₄ by 1.4 Å, and another search could end elsewhere.", "Alone, the slab of GaAsO₄ has rearranged, moving an atom of O by 2.1 Å. Its bare levels are that slab's, and the work is measured against it.", "Alone, the slab of IrF₃ has rearranged, moving an atom of F by 1.8 Å. Its bare levels are that slab's, and the work is measured against it.", "The joined cell is the search's own, and wasn't started again from the lower bare film, so it may not be the lowest. A lower one would have a higher work, and could have another line-up and dipole.", "The comparison with measurements had each search's own bare slabs and joined cell, so it doesn't test a work that is found this way."], "why_null": "Values of bare_ionisation_energy_eV, bare_electron_affinity_eV, interface_dipole_eV and other_endings that aren't known to be sound are left out."}, "run_times": ["structure search with the learned potential PET-MAD and D3 (248 atoms): 1,814 s on 16 vCPUs (AMD EPYC).", "r²SCAN+rVV10 potentials and edges of a bulk crystal in our DFT code, 2 runs (8 to 18 atoms): 5 to 16 s each on 16 vCPUs (AMD EPYC).", "HSE06 band edges of a bulk crystal in our DFT code, 2 runs (8 to 18 atoms): 9 to 16 s each on 16 vCPUs (AMD EPYC).", "r²SCAN+rVV10 relaxation of a slab in our DFT code, 5 runs (120 to 248 atoms): 168 to 888 s each on 16 vCPUs (AMD EPYC, Intel Xeon).", "r²SCAN+rVV10 single point of a slab in our DFT code, 2 runs (248 atoms): 404 to 715 s each on 60 vCPUs (Intel Xeon).", "r²SCAN+rVV10 single point of a slab in our DFT code, 3 runs (120 to 128 atoms): 160 to 217 s each on 16 vCPUs (Intel Xeon).", "r²SCAN+rVV10 relaxation of the film that starts from the table's slab in our DFT code (128 atoms): 173 s on 16 vCPUs (Intel Xeon).", "r²SCAN+rVV10 single point of the film that starts from the table's slab in our DFT code (128 atoms): 257 s on 16 vCPUs (Intel Xeon).", "HSE06 band edges of GaAsO₄, at listed points and over the zone, in our DFT code (18 atoms): 21 s on 16 vCPUs (AMD EPYC).", "HSE06 band edges of IrF₃, at listed points and over the zone, in our DFT code (8 atoms): 14 s on 16 vCPUs (Intel Xeon)."]}